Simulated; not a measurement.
{"formula": "Y2IrSi3", "space_group": "P6_3/mmc", "property": "orbital make-up of the electronic states", "method": {"name": "r²SCAN, with Löwdin's projections of the states", "program": "our DFT code", "known_error": "In our tests on 61 crystals, our DFT code and VASP agreed within 0.05 eV on a centre and 1 point on a share nine times in ten, but another choice of orbitals often changes a share by 10 to 60% of itself, and typically moves a centre by 0.1 eV, or by 0.3 for an early metal's d and 0.7 for a metal's p."}, "notes": ["Our DFT code projects the states on free atoms' orbitals, made orthogonal by Löwdin's method, and our own script averages over energy, so counts and shares are approximate.", "A shell's centre is the mean energy of the middle 80% of its filled states, over all its element's atoms, and its marks are the means around their 10% and 90% points. Its count includes its share of the bonds, so a formally empty shell has one too.", "Energies are from the Fermi level, and states are counted down to −12 eV, or −17 for Y 4d and Si 3p. A shell may have gaps between its marks, so its centre is a mean and needn't be a level. Weight in a distant band can pull a mark far out, and the centre too.", "Densities of states are of both spins, and are converged to about 5%, except beside narrow peaks and in dips. Those at the Fermi level are averaged over about 0.1 eV, so beside a steep edge they take in its tail.", "The rest of the states lies in shells that aren't named, such as most elements' outer s, or in no orbital, as between the atoms. Most metals' empty p shells aren't projected on, so their neighbours' counts and shares take in part of that weight.", "The d shell of Y is wide enough to take in part of the neighbours' states, so its weight in the filled states and at the Fermi level can be too high.", "These states are calculated without spin–orbit coupling, which would split Ir 5d."], "structure": {"cell": {"a": 8.138, "c": 7.995}, "sites": [["Y", "2b", 0, 0, 0.25], ["Y", "6h", 0.4917, 0.9834, 0.25], ["Ir", "4f", "1/3", "2/3", 0.5273], ["Si", "12k", 0.167, 0.334, 0.5013]], "relaxed_in": "r²SCAN", "starting_structure": "a guess, made by putting other elements into another crystal's structure, and relaxing or resizing it with learned potentials"}, "values": {"filled_shells": {"Y 4d": {"electrons_per_atom": 2.1, "centre_eV": -2.8, "lower_mark_eV": -7.9, "upper_mark_eV": -0.6}, "Ir 5d": {"electrons_per_atom": 8.2, "centre_eV": -2.99, "lower_mark_eV": -5.0, "upper_mark_eV": -1.2}, "Si 3p": {"electrons_per_atom": 2.9, "centre_eV": -3.7, "lower_mark_eV": -7.5, "upper_mark_eV": -1.1}}, "states_at_the_fermi_level_per_eV_per_atom": 0.24, "mean_states_per_eV_per_atom_in_ranges_from_the_fermi_level": {"−1.5 to 0 eV": 0.49, "−0.3 to 0 eV": 0.28, "0 to 0.3 eV": 0.25, "0 to 1.5 eV": 0.3}, "shares_at_the_fermi_level_percent": {"Y 4d": 42, "Si 3p": 29, "Ir 5d": 18, "the rest": 11}, "states_at_the_fermi_level_per_eV_per_atom_of_its_element": {"Y 4d": 0.31, "Ir 5d": 0.26, "Si 3p": 0.14}}, "ground_state": {"method": "r²SCAN", "program": "our DFT code", "energy_above_hull_meV_per_atom": 0, "magnetic_order": "none"}, "notes_on_the_results": {"notes": ["Within 1.5 eV of the Fermi level the density of states, per eV and atom and averaged over about 0.1 eV, is highest (0.76) at −1.15 eV. It stays above half of that from −2.53 to −0.58 eV, which reaches beyond those 1.5 eV. Within 1.5 eV of the Fermi level it is lowest (0.19) at +0.80 eV."]}, "run_times": {"this_property": ["Our DFT code, r²SCAN single point with density of states (24 atoms, 5×5×5 k-mesh, 900-point k-mesh for the density of states): 34 s on 16 vCPUs (AMD EPYC)."]}}